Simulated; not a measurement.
{"property": "nucleation of a metal on a surface: a small cluster, flat against heaped", "metal": "Ta", "atoms": 5, "substrate": "α-cristobalite SiO₂(101) with 4.9 F per nm²", "series": ["Ta clusters on α-cristobalite SiO₂(101) with 4.9 F per nm², by the number of atoms", "Clusters of 5 atoms on α-cristobalite SiO₂(101) with 4.9 F per nm², by the metal", "Clusters of 5 Ta atoms, by the substrate"], "slab": "The slab was cut from the bulk crystal, with two sheets of tetrahedra. Its lowest layers are held at the bulk's places, and their cut bonds are capped with H. Its top was annealed with the learned potential PET-MAD-S 1.6, and r²SCAN+rVV10 then chose among several forms. Its cell has 104 atoms.", "method": "Plane-wave PAW DFT, with a dipole correction, a 2×2 k-mesh and 0.03 eV of Gaussian smearing, from which the energies are extrapolated to none. r²SCAN+rVV10 (cutoff 570 eV) chose the structures. PBEsol (510 eV) and rev-vdW-DF2 (510 eV) relaxed those again wherever they give a value, with no wider search. All are on r²SCAN+rVV10's lattice. In the DFT code each final energy had a search for lower electronic states with collinear spins, which doesn't try every magnetic order. There is no spin–orbit, zero-point or thermal term, and no vibrations were calculated. The free atom is in each method's lowest state, which needn't be the real atom's.", "search": "The learned potentials PET-MAD-S v1.6.0 and PET-OMat-S v1.0.0 (with D3) and a third one relaxed 470 random, grown and altered starts, and any that split or came within 4.3 Å of its periodic image was dropped. r²SCAN+rVV10 at 450 eV on a 1×1 k-mesh shifted off Γ began to relax 14 of their low structures, and went on with 6, of which 3 had the full settings. A potential also chose some of the relaxations' steps, but every structure here ends on DFT's own forces (at most 0.06 eV/Å, or 0.08 in the other relaxed methods).", "definitions": "A cluster is heaped if an atom sits on top of others, or stands over 1.2 Å above one and clearly further from the slab, so an upright one counts. Any other is called flat, and can be tilted, puckered or even three-dimensional. Either may be a saddle. One under which a bond of the slab has parted counts apart, as reacted. Reactions, alloying and defects weren't searched for. But for their difference, the energies are of the lower of flat and heaped, and a positive binding is a gain.", "known_errors": "This method missed our own marks against measurements. In r²SCAN+rVV10, dimers' binding on metals had a median error of 47% (0.09 eV; always guessing the measured median gives 34%), too strong in 6 of 14, with the right sign in 10 of 11 changes over 0.1 eV. Lone atoms' binding, nearly all on metals, had a median error of 26% (0.53 eV; always guessing the measured median gives 15%), too strong in 21 of 26, with the right sign in 48 of 62 changes over 0.1 eV. Whether the flat cluster of six is the lower gave the observed wetting in 50 of 59 pairs, and wrongly said 'wets' in 9 and 'does not wet' in 0, while guessing that metals alone are wetted gets 50. No nitride, silica or passivated face was among these. A search of twice the effort from another seed, on 25 random pairs of this sort, ended over 0.1 eV lower for 8 of 129 structures and as much higher for 1 (by at most 1.2 eV, or 11% of that one's binding against free atoms). It found 6 forms that the first hadn't, and missed 3. With a denser mesh (and a metal one layer thicker) or a wider sheet, the binding per atom of 12 clusters of four against free atoms moved by at most 0.09 eV (2%). Heaped less flat moved by at most 0.11 eV (10% of its mean size), but for one case whose new search missed the lowest heap, by 2.0 eV.", "doubts": ["Some of these results are doubtful; see the notes after them."], "energies_eV": {"binding per atom, against lone adatoms": {"r²SCAN+rVV10": 4.68, "PBEsol": 5.51, "rev-vdW-DF2": 4.92}, "binding of the last atom, against a lone adatom": {"r²SCAN+rVV10": 6.25, "PBEsol": 7.02, "rev-vdW-DF2": 6.33}, "energy per atom over the bulk metal": {"r²SCAN+rVV10": 3.4, "PBEsol": 3.32, "rev-vdW-DF2": 3.15}, "binding per atom, against free atoms": {"r²SCAN+rVV10": 4.91, "PBEsol": 5.61, "rev-vdW-DF2": 5.1}, "binding against two clusters, of 3 and 2 atoms": {"r²SCAN+rVV10": 6.69, "PBEsol": 7.19, "rev-vdW-DF2": 6.96}}, "agreement_on_the_sign": {"binding per atom, against lone adatoms": "all 3 methods agree"}, "forms_not_found": {"flat": "Of the flat structures that r²SCAN+rVV10 followed, 1 reacted with the surface and 2 became heaped."}, "reacted_over_the_lowest_intact_in_r²SCAN+rVV10_eV": -2.08, "structures_in_r²SCAN+rVV10": {"surface_cell_ang": [[12.86, 0.0], [-2.05, 12.69]], "heaped": {"shape": "three-dimensional", "raised_atoms": 1, "distances_between_neighbours_ang": [2.49, 2.49, 2.53, 2.54, 2.55, 2.56, 2.69, 2.75, 2.92], "each_atom's_nearest_in_the_slab_ang": ["Si 4.50", "F 2.22, Si 2.53", "O 2.21", "F 2.51, O 2.84", "F 2.81"], "heights_over_the_clean_slab's_highest_atom_but_H_ang": [3.05, 1.26, 0.85, 0.84, 1.46], "largest_move_of_a_slab_atom_but_H_ang": 1.56, "bader_charge_e": 1.29, "atoms'_Hirshfeld_moments_muB": [0.3, 0.4, -0.2, 0.2, 0.3], "moment_of_the_cell_muB": 1.0, "highest_filled_and_lowest_empty_level_on_the_mesh_from_the_vacuum_eV": [-3.68, -2.88], "binding_within_the_cluster_lifted_off_and_frozen_eV": 22.0, "binding_of_that_frozen_cluster_to_the_slab_eV": 2.54, "distance_to_its_periodic_image_ang": 9.5, "atoms_from_its_middle_ang": ["Ta -0.16 0.05 1.56", "Ta -0.54 -1.92 -0.23", "Ta 1.42 -0.44 -0.64", "Ta -1.36 0.46 -0.65", "Ta 0.65 1.85 -0.03"], "nearest_slab_atoms_ang": ["O 1.49 -0.46 -2.85", "F -1.32 -2.72 -2.15", "F -3.60 1.19 -1.51", "Si -0.01 -1.47 -2.67", "F 1.66 3.67 -1.91", "O -1.13 -0.41 -3.35", "O -2.31 2.80 -2.91"]}, "reacted": {"shape": "three-dimensional", "distances_between_neighbours_ang": [2.54, 2.58, 2.59, 2.59, 2.65, 2.67, 2.71, 2.78, 2.92], "each_atom's_nearest_in_the_slab_ang": ["O 2.37", "F 1.91", "O 2.32, O 2.66", "F 1.89", "Si 2.57"], "heights_over_the_clean_slab's_highest_atom_but_H_ang": [0.14, 2.63, 0.32, 1.28, 0.94], "slab_bonds_parted": {"F–Si": 2}, "largest_move_of_a_slab_atom_but_H_ang": 5.69, "bader_charge_e": 2.79, "atoms'_Hirshfeld_moments_muB": [-0.1, -0.1, -0.1, 0.7, 0.5], "moment_of_the_cell_muB": 1.0, "highest_filled_and_lowest_empty_level_on_the_mesh_from_the_vacuum_eV": [-5.06, -4.02], "distance_to_its_periodic_image_ang": 9.8, "atoms_from_its_middle_ang": ["Ta -1.09 0.51 -0.92", "Ta 0.03 -0.01 1.57", "Ta 1.27 -0.53 -0.74", "Ta -1.14 -1.88 0.22", "Ta 0.93 1.91 -0.12"], "nearest_slab_atoms_ang": ["F -2.75 -2.35 1.09", "F 0.22 -0.22 3.45", "O 1.22 -1.97 -2.55", "O -2.74 1.35 -2.40", "Si 1.04 1.78 -2.68", "O 1.97 0.43 -3.12", "Si -0.37 -2.56 -2.24", "O -0.43 1.49 -3.53", "F 4.20 -0.94 -1.63", "Si 1.89 -1.06 -3.72", "O -1.47 -1.68 -3.15", "Si -1.87 2.19 -3.56", "F -4.46 0.13 -1.00"]}}, "lone_adatom": {"binding_against_the_free_atom_eV": {"r²SCAN+rVV10": 0.23, "PBEsol": 0.1, "rev-vdW-DF2": 0.18}, "in_r²SCAN+rVV10": {"each_atom's_nearest_in_the_slab_ang": ["F 3.10, O 3.45"], "heights_over_the_clean_slab's_highest_atom_but_H_ang": [1.34], "largest_move_of_a_slab_atom_but_H_ang": 0.04, "bader_charge_e": 0.11, "atoms'_Hirshfeld_moments_muB": [2.9], "moment_of_the_cell_muB": 3.0, "highest_filled_and_lowest_empty_level_on_the_mesh_from_the_vacuum_eV": [-4.72, -3.5]}}, "free_atom's_unpaired_electrons": {"r²SCAN+rVV10": 3.0, "PBEsol": 3.0, "rev-vdW-DF2": 3.0, "HSE06+D3(BJ)": 3.0}, "bulk_metal_cohesive_energy_eV": {"r²SCAN+rVV10": 8.3, "PBEsol": 8.93, "rev-vdW-DF2": 8.26}, "clean_slab_in_r²SCAN+rVV10": {"band_edges_from_the_vacuum_on_a_2x2_mesh_through_Gamma_eV": [-9.39, -2.32]}, "other_runs": "Those of the lone adatom, the clean slab and the other references are in this pair's record of two atoms, and each smaller cluster's in its own.", "notes_on_the_results": {"doubts": ["With 1, 2, 3, 4 and 5 Ta a reacted structure lies lower in r²SCAN+rVV10, so the intact ones that the energies use are only metastable.", "The program questioned the state or energy of the heaped cluster in r²SCAN+rVV10 (unconfirmed_state)."]}, "run_times": ["relaxations with a learned potential, and not DFT, 4 runs (109 atoms): 2 to 41 s each on one shared H100.", "search for a cluster's structures on the learned potential PET-MAD-S v1.6.0 (109 atoms): 748 s on 8 vCPUs (Intel Xeon).", "search for a cluster's structures on the learned potential PET-OMat-S v1.0.0 (109 atoms): 682 s on 8 vCPUs (Intel Xeon).", "r²SCAN+rVV10 points of a first look at a cluster (first steps chosen on PET-MAD-S v1.6.0, corrected to them), in the DFT code, 4 runs (109 atoms): 269 to 659 s each on 8 vCPUs (AMD EPYC, Intel Xeon).", "r²SCAN+rVV10 points of a first look at a cluster (first steps chosen on PET-OMat-S v1.0.0, corrected to them), in the DFT code, 5 runs (109 atoms): 529 to 1,825 s each on 8 vCPUs (AMD EPYC, Intel Xeon).", "r²SCAN+rVV10 points of a first look at a cluster, in the DFT code, 5 runs (109 atoms): 353 to 621 s each on 8 vCPUs (AMD EPYC, Intel Xeon).", "r²SCAN+rVV10 points that relax a cluster (first steps chosen on PET-OMat-S v1.0.0, corrected to them), in the DFT code (109 atoms): 1,623 s on 8 vCPUs (Intel Xeon).", "r²SCAN+rVV10 points that relax a cluster (first steps chosen on PET-MAD-S v1.6.0, corrected to them), in the DFT code, 2 runs (109 atoms): 326 to 663 s each on 8 vCPUs (AMD EPYC).", "r²SCAN+rVV10 points that relax a cluster, in the DFT code, 3 runs (109 atoms): 329 to 921 s each on 8 vCPUs (AMD EPYC, AMD EPYC 9755).", "r²SCAN+rVV10 points that relax a cluster, with the search for lower states, in the DFT code, 2 runs (109 atoms): 458 to 1,504 s each on 16 vCPUs (AMD EPYC, Intel Xeon).", "r²SCAN+rVV10 points that relax a cluster, with the search for lower states (first steps chosen on PET-MAD-S v1.6.0, corrected to them), in the DFT code (109 atoms): 1,624 s on 16 vCPUs (Intel Xeon).", "PBEsol points that relax a cluster, with the search for lower states, in the DFT code (109 atoms): 506 s on 16 vCPUs (AMD EPYC).", "rev-vdW-DF2 points that relax a cluster, with the search for lower states, in the DFT code (109 atoms): 564 s on 16 vCPUs (AMD EPYC).", "r²SCAN+rVV10 single points of a cluster lifted off its slab, with the search for lower states, in the DFT code (5 atoms): 876 s on 8 vCPUs (Intel Xeon)."]}